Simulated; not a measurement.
{"formula": "La2GeMoO8", "space_group": "I-4", "property": "elastic stiffness", "method": {"name": "r²SCAN, from the stresses under strains of about 1% with the atoms relaxed, at 0 K", "program": "dft", "known_error": "In our tests of r²SCAN on semiconductors and insulators without moments, the bulk modulus was typically 6% from the measured one (167 crystals), and the shear modulus 4%, mostly too high (57)."}, "notes": ["The constants are the independent ones, in Voigt's notation, with x along a and y in the plane of a and b.", "The first three moduli are a polycrystal's, as Hill's means of Reuss's and Voigt's bounds, and they give the sound speeds and the Debye temperature. The hydrostatic bulk modulus is a single crystal's, in the limit of zero pressure. The minimum conductivity is Cahill's estimate of what vibrations alone would carry in the same solid fully disordered, at high temperature, and isn't the crystal's.", "An elastically stable crystal can still have unstable vibrations.", "The remaining notes are on the crystal's structure and ground state.", "The gap in r²SCAN is typically 20 to 30% too narrow, by our tests."], "caution": "Some of these results are doubtful; see the notes after them.", "structure": {"cell": {"a": 5.292, "c": 11.701}, "sites": [["La", "2a", 0, 0, 0], ["La", "2c", 0, 0.5, 0.25], ["Ge", "2b", 0, 0, 0.5], ["Mo", "2d", 0, 0.5, 0.75], ["O", "8g", 0.14, 0.2511, 0.8292], ["O", "8g", 0.1505, 0.7625, 0.4162]], "relaxed_in": "r²SCAN", "starting_structure": "a guess, made by putting other elements into another crystal's structure, and relaxing or resizing it with learned potentials"}, "values": {"bulk_modulus_GPa": 132, "shear_modulus_GPa": 33.0, "young_modulus_GPa": 91.4, "poisson_ratio": 0.38, "elastically_stable": true, "elastic_constants_GPa": {"C11": 197, "C12": 124, "C13": 91.2, "C33": 186, "C44": 34.0, "C66": 47.1, "C16": -32.0}, "density_g_per_cm3": 5.82, "hydrostatic_bulk_modulus_GPa": 131, "bulk_modulus_bounds_GPa": [131, 133], "shear_modulus_bounds_GPa": [24.9, 41.2], "universal_anisotropy_index": 3.3, "bulk_over_shear_modulus": 3.99, "young_moduli_along_x_y_z_GPa": [51.1, 51.1, 134], "linear_compressibilities_along_x_y_z_per_TPa": [2.2, 2.2, 3.23], "longitudinal_sound_speed_km_per_s": 5.5, "transverse_sound_speed_km_per_s": 2.38, "mean_sound_speed_km_per_s": 2.69, "debye_temperature_K": 335, "minimum_lattice_thermal_conductivity_W_per_m_K": 1.0}, "ground_state": {"method": "r²SCAN", "program": "dft", "energy_above_hull_meV_per_atom": 0, "magnetic_order": "none"}, "notes_on_the_results": {"notes": ["The crystal is so anisotropic that its polycrystal's shear modulus, and what follows from that, is only a rough guide."]}, "run_times": {"this_property": ["r²SCAN relaxation in a fixed cell for the elastic constants, 5 runs (12 atoms, 128 k-points): from 12 s (2 steps) to 54 s (5 steps) on 16 vCPUs, summing to 2.3 min."]}}